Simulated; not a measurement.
{"title": "Ordered monolayers of R–SH (R = phenyl) on bare MgO(100)", "method": "Plane-wave PAW DFT in VASP 6.6.1, at 0 K with no vibrations. rev-vdW-DF2 relaxed the structures, and r²SCAN+rVV10, optB88-vdW and BEEF-vdW are single points on those. The three vdW-DFs use VASP's recommended PAW datasets at 500 eV, and r²SCAN+rVV10 harder ones at 600 eV. The single points have real-space projectors, a dipole correction and on a metal a finer mesh of k-points than the relaxations. Smearing is Gaussian, of 0.15 eV on a metal and otherwise 0.03, and energies are extrapolated to none. At each density, rigid molecules with extended chains were packed from random starts, the learned potential PET-MAD-S with D3 relaxed and varied the best of those, and DFT relaxed the lowest few. The free molecule is the lowest of up to four conformers, with its chain extended. A second search on the potential began from the lowest arrangements of the heads and their protons that it had found with ethyl tails.", "known_errors": "This kind of calculation missed our marks against measured monolayers, each of which was compared at its measured density, or else at the one with the lowest energy per molecule. For 33 layers the change of work function was off by 0.5 to 0.6 eV (69 to 87%, by the functional), mostly too negative, which is about as poor as guessing one value. Only 8 of those were measured from a clean face, and there rev-vdW-DF2 was off by 0.4 eV (56%). The tilts of 22 were off by 23° (109%), mostly too large. The thicknesses of 13 were off by 18%, and the densities of 18 by 19%, both mostly too small. The energies are unchecked. A second, harder search of 55 random layers found a packing over 0.1 eV lower for 3 of them, by up to 0.3 eV (16%). It moved their changes of work function, which depend strongly on the packing, by about 0.14 eV (12%) on average, and by up to 1.6 eV. Finer k-points moved 16 layers' energies by at most 0.02 eV (0.3% on average). The layer is a perfect crystal with at most three molecules in its cell, on a flat face. So small a cell can space the heads unevenly, which overstates a layer's crowding. A real layer has disordered chains, domains and pinholes, and may rebuild the face, as thiolates do on Cu, Ag and Au by binding adatoms. The search started from the stated form of the head, with acidic protons free to move, so another form may be lower. No barrier to forming the layer, or to its falling apart, was calculated. The energies leave out the entropy that a gas loses on binding, and any solvent, so they don't by themselves say which density forms. ", "face": {"name": "bare MgO(100)", "made": "The slab was cut from the bulk crystal, with 3 planes, of which the lowest is held. Its back is bare and relaxed. It keeps the lattice constants of r²SCAN+rVV10, and was relaxed again in each layer's own cell."}, "molecule": {"formula": "C₆H₆S", "smiles": "Sc1ccccc1", "R": "phenyl"}, "equation": "R–SH → RS* + H*", "notation": "* marks what is on the face, and a negative energy is downhill from the clean face and the gas. The H* is on one of the face's anions. A tilt is from the face's normal, and the thickness runs from the clean face's highest atom to each molecule's highest, both other than H, and is averaged over the cell's molecules. The change of work function is that of the vacuum level over the face, against that under the slab. It leaves out band bending.", "layers": [{"molecules_per_nm²": 4.55, "area_per_molecule_Å²": 22.0, "molecules_in_the_cell": 2, "k_points": "3×3", "energy_of_the_equation_per_molecule_eV": {"rev-vdW-DF2": -0.85, "r²SCAN+rVV10": -0.99, "optB88-vdW": -1.05, "BEEF-vdW": -0.5}, "energy_per_area_in_rev-vdW-DF2_eV_per_nm²": -3.9, "change_of_work_function_eV": {"rev-vdW-DF2": 0.48, "r²SCAN+rVV10": 0.5, "optB88-vdW": 0.49, "BEEF-vdW": 0.57}, "tilt_of_each_tail_degrees": [39, 41], "thickness_Å": 6.3, "each_molecule's_bonds_to_the_face_Å": ["S–Mg 2.73", "S–Mg 2.71"], "packings_relaxed_with_the_potential": 344, "DFT's_other_packings_above_it_eV_per_molecule": [0.01, 0.12], "notes_on_the_results": {"doubts": ["Protons moved as it relaxed. In each cell the molecules have given 1 to the face, where by the equation they give 2. The values are of the relaxed structure."]}}, {"molecules_per_nm²": 3.79, "area_per_molecule_Å²": 26.4, "molecules_in_the_cell": 2, "k_points": "2×3", "energy_of_the_equation_per_molecule_eV": {"rev-vdW-DF2": -0.85, "r²SCAN+rVV10": -0.98, "optB88-vdW": -1.03, "BEEF-vdW": -0.57}, "energy_per_area_in_rev-vdW-DF2_eV_per_nm²": -3.2, "change_of_work_function_eV": {"rev-vdW-DF2": 0.75, "r²SCAN+rVV10": 0.78, "optB88-vdW": 0.76, "BEEF-vdW": 0.84}, "tilt_of_each_tail_degrees": [44, 48], "thickness_Å": 6.0, "each_molecule's_bonds_to_the_face_Å": ["S–Mg 2.72", "S–Mg 2.69"], "packings_relaxed_with_the_potential": 368, "DFT's_other_packings_above_it_eV_per_molecule": [0.01, 0.01, 0.03], "notes_on_the_results": {"doubts": ["Protons moved as it relaxed. In each cell the molecules have given 1 to the face, where by the equation they give 2. The values are of the relaxed structure."]}}, {"molecules_per_nm²": 3.25, "area_per_molecule_Å²": 30.8, "molecules_in_the_cell": 2, "k_points": "2×3", "energy_of_the_equation_per_molecule_eV": {"rev-vdW-DF2": -0.86, "r²SCAN+rVV10": -1.0, "optB88-vdW": -1.04, "BEEF-vdW": -0.54}, "energy_per_area_in_rev-vdW-DF2_eV_per_nm²": -2.8, "change_of_work_function_eV": {"rev-vdW-DF2": 0.54, "r²SCAN+rVV10": 0.58, "optB88-vdW": 0.55, "BEEF-vdW": 0.61}, "tilt_of_each_tail_degrees": [75, 51], "thickness_Å": 5.2, "each_molecule's_bonds_to_the_face_Å": ["S–Mg 2.94", "S–Mg 2.82"], "packings_relaxed_with_the_potential": 324, "DFT's_other_packings_above_it_eV_per_molecule": [0.13, 0.16], "notes_on_the_results": {"doubts": ["Protons moved as it relaxed. In each cell the molecules have given 1 to the face, where by the equation they give 2. The values are of the relaxed structure."]}}], "between_the_densities": {"molecules_per_nm²_with_the_lowest_energy_per_molecule": {"rev-vdW-DF2": 3.25, "r²SCAN+rVV10": 3.25, "optB88-vdW": 4.55, "BEEF-vdW": 3.79}, "one_density_is_within_0.05_eV_of_the_lowest_in_every_method": true, "energy_of_each_added_molecule_eV": {"from 3.25 to 3.79 per nm²": {"rev-vdW-DF2": -0.8, "r²SCAN+rVV10": -0.8, "optB88-vdW": -1.0, "BEEF-vdW": -0.8}, "from 3.79 to 4.55 per nm²": {"rev-vdW-DF2": -0.9, "r²SCAN+rVV10": -1.0, "optB88-vdW": -1.1, "BEEF-vdW": -0.1}}, "note": "An added molecule's energy is a small difference between two layers, which magnifies their errors several times."}, "structure_of_one_layer": {"molecules_per_nm²": 4.55, "cell_Å": [[-5.933, 2.966, 0.0], [-2.966, -5.933, 0.0], [0.0, 0.0, 30.0]], "atoms_Å": ["Mg -5.95 -0.01 1.04 held", "O -4.47 -1.49 1.00 held", "Mg -4.45 -1.48 3.14", "O -5.94 0.00 3.15", "Mg -6.01 -0.07 5.29", "O -4.47 -1.48 5.21", "Mg -0.02 -0.01 1.04 held", "O -4.47 1.48 1.00 held", "Mg -4.47 1.47 3.11", "O -0.01 -0.02 3.15", "Mg -0.06 0.06 5.24", "O -4.49 1.57 5.33", "Mg -2.98 -0.01 1.04 held", "O -1.50 -1.49 1.00 held", "Mg -1.51 -1.50 3.16", "O -2.99 0.00 3.16", "Mg -2.92 -0.09 5.37", "O -1.46 -1.50 5.29", "Mg -5.95 -2.97 1.04 held", "O -4.47 -4.46 1.00 held", "Mg -4.47 -4.45 3.15", "O -5.97 -2.98 3.14", "Mg -5.90 -2.92 5.21", "O -4.51 -4.45 5.27", "Mg -2.98 -2.97 1.04 held", "O -7.43 -1.49 1.00 held", "Mg -7.44 -1.48 3.14", "O -2.98 -2.98 3.15", "Mg -2.99 -2.97 5.36", "O -7.43 -1.51 5.25", "S -9.10 -0.81 7.96", "C -8.43 0.07 9.35", "C -8.80 -0.29 10.65", "C -8.21 0.37 11.74", "C -7.25 1.36 11.53", "C -6.89 1.72 10.23", "C -7.49 1.08 9.13", "H -9.53 -1.08 10.81", "H -8.50 0.09 12.75", "H -6.78 1.86 12.38", "H -6.15 2.50 10.05", "H -7.22 1.37 8.11", "S -4.20 -0.04 7.75", "C -3.84 1.12 9.04", "C -3.74 0.65 10.36", "C -3.48 1.52 11.42", "C -3.30 2.89 11.18", "C -3.38 3.38 9.87", "C -3.65 2.50 8.82", "H -3.88 -0.42 10.55", "H -3.42 1.13 12.43", "H -3.09 3.58 12.01", "H -3.21 4.44 9.66", "H -3.77 2.92 7.81", "H -4.44 1.22 6.32", "H -10.42 -0.70 8.30"]}, "run_times": ["rev-vdW-DF2 relaxation of a molecule in VASP, with the learned potential PET-MAD-S choosing the steps (13 atoms): 258 s on 32 vCPUs (AMD EPYC).", "single points of a molecule in VASP, in rev-vdW-DF2, optB88-vdW, BEEF-vdW (13 atoms): 193 s on 32 vCPUs (AMD EPYC).", "single points of a molecule in VASP, in r²SCAN+rVV10 (13 atoms): 223 s on 32 vCPUs (AMD EPYC).", "search over packings with the learned potential PET-MAD-S and D3, 18 runs (48 to 68 atoms): 238 to 625 s each on 32 vCPUs (AMD EPYC, Intel Xeon).", "rev-vdW-DF2 relaxation in VASP, with the learned potential PET-MAD-S choosing the steps, 10 runs (56 to 68 atoms): 175 to 376 s each on 32 vCPUs (AMD EPYC, Intel Xeon).", "rev-vdW-DF2 relaxation in VASP, with the learned potential PET-MAD-S choosing the steps, 8 runs (30 to 42 atoms): 182 to 362 s each on 16 vCPUs (AMD EPYC, Intel Xeon).", "single points in VASP, in rev-vdW-DF2, optB88-vdW, BEEF-vdW, 3 runs (56 to 68 atoms): 222 to 351 s each on 32 vCPUs (AMD EPYC, Intel Xeon).", "single points in VASP, in r²SCAN+rVV10, 6 runs (30 to 68 atoms): 148 to 323 s each on 32 vCPUs (AMD EPYC, Intel Xeon).", "single points in VASP, in rev-vdW-DF2, with spin, 3 runs (56 to 68 atoms): 167 to 230 s each on 32 vCPUs (AMD EPYC).", "single points in VASP, in rev-vdW-DF2, optB88-vdW, BEEF-vdW, 3 runs (30 to 42 atoms): 489 to 709 s each on 16 vCPUs (AMD EPYC, Intel Xeon)."]}